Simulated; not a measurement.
{"formula": "Y4MgRh3O12", "space_group": "P-1", "property": "a calculation that gave no result", "of": {"calculation": "spin-polarised G₀W₀", "settings": {"start": "r²SCAN+U"}}, "method": {"name": "spin-polarised G₀W₀, for the crystal as relaxed in r²SCAN", "program": "VASP 6.6.1"}, "notes": ["The remaining notes are on the crystal's structure and ground state.", "Without a U, r²SCAN can turn an insulating oxide or halide with moments into a metal.", "r²SCAN can give a metal moments that are too large, or that the real one lacks, and can choose the wrong order."], "caution": "The crystal's structure or ground state is in some doubt; see the notes after the results.", "structure": {"cell": {"a": 5.251, "b": 5.691, "c": 7.605, "alpha": 89.88, "beta": 90.47, "gamma": 90.66}, "sites": [["Y", "2i", 0.0276, 0.4202, 0.7599], ["Y", "2i", 0.4787, 0.9255, 0.7589], ["Mg", "1a", 0, 0, 0], ["Rh", "1b", 0, 0, 0.5], ["Rh", "1e", 0.5, 0.5, 0], ["Rh", "1h", 0.5, 0.5, 0.5], ["O", "2i", 0.1202, 0.9537, 0.2523], ["O", "2i", 0.1854, 0.6914, 0.9473], ["O", "2i", 0.1871, 0.6953, 0.5679], ["O", "2i", 0.3156, 0.1942, 0.5639], ["O", "2i", 0.3182, 0.1922, 0.9441], ["O", "2i", 0.3741, 0.4518, 0.2494]], "relaxed_in": "r²SCAN", "starting_structure": "a guess, made by putting other elements into another crystal's structure, and relaxing or resizing it with learned potentials"}, "ground_state": {"method": "r²SCAN", "program": "our DFT code", "energy_above_hull_meV_per_atom": 10, "magnetic_order": "ferromagnetic", "kind_of_order_is_decided_in_this_method": false}, "notes_on_the_results": {"notes": ["The crystal has no open d or f shell for a U.", "The remaining notes are on the crystal's structure and ground state.", "The magnetic order is undecided, since the lowest states are too close to rank with confidence.", "The ground state's Fermi level lies about 0.2 eV below a gap of about 0.9 eV, with 1 hole between them for every 20 atoms."]}}